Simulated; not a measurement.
{"material": "P4₁2₁2 Ti₅Si₄(001) on Pmn2₁ Cu₂MgSiSe₄(110)", "family": "metals on semiconductors and insulators", "design": {"substrate": "Cu2MgSiSe4", "film": "Ti5Si4", "fit": 1}, "method": "One abrupt interface between two stoichiometric slabs in vacuum, at 0 K, with the film strained to the substrate. Indices are on the axes of each space group's standard setting. Each crystal was relaxed beforehand in r²SCAN+rVV10 in VASP. The learned potential PET-MAD ranked its faces and endings, and with D3 chose the arrangement, and but for magnetic metals and some other magnets set the film's thinning and inner displacements and each slab's far face, which DFT holds as they are. r²SCAN+rVV10 in our DFT code (PAW, 480 eV, dipole correction) relaxed up to 6 Å on each side of the interface, and the same atoms of each slab alone, for up to three pairs of endings. The values are those of the pair with the highest work of separation less the cost of its two cuts, which is the potential's less what the bare slabs gain in DFT. Band edges are those of the unstrained bulk crystals in HSE06, plus any spin–orbit shift from r²SCAN in VASP, lined up by the atoms' potentials in each slab's middle, and followed to the interface along any field there.", "check_against_measurements": {"summary": "The barriers were compared with published measurements on 249 pairs, whatever face was measured and with a pair's two barriers related by its measured gap, and were 0.45 eV off for electrons and 0.53 for holes (root mean square), with the largest misses on wide gaps. Their differences between two substrates under one metal beat predicting none, though for electrons only narrowly without the gaps of over 5 eV, but those between two metals on one substrate didn't: they were 0.44 eV off against 0.38, though 70% of those measured at 0.2 eV or more had the right sign. The works were compared with those of 62 pairs, mostly from liquid drops on ceramics or glass and then raised by 28% (the median by which the solid metals' calculated surface energies exceed their liquids' measured surface tensions), and were 0.76 J/m² too high on average, most of all on nitrides, SiC and diamond, and their differences were worse than predicting none (1.04 against 0.54 J/m²). The dipole is unchecked. Where two metals' barriers were calculated to differ by 0.65 eV or more, the measured difference was typically a third of that, so a ranking of metals is the calculation's, and may not hold in real contacts. The 25 electron barriers that were calculated at 0.6 eV or less, with 1.5 eV or more for holes, were 0.5 eV too low on average. About a fifth of the library was added after this comparison: most of its magnets, ordered alloys and semimetals, every crystal of over 24 atoms, and those with Pr, Nd or a noble gas. Eleven electron barriers with those metals, seven of them Cr's, were then 0.77 eV off, or 0.43 without Cr on BN, which was 2.2 eV too low. Three more were stopped unfinished.", "properties": {"electron barrier": {"bar": "missed, with an error in a change of substrate of 0.63 eV, against a bar of 0.40 and 1.31 for predicting no change", "least_change_taken_as_resolved": "0.65 eV"}, "hole barrier": {"bar": "missed, with an error in a change of substrate of 0.80 eV, against a bar of 0.40 and 1.71 for predicting no change", "least_change_taken_as_resolved": "0.8 eV"}}, "failed": {"a barrier's change between two metals on one substrate": "an error of 0.44 eV, against a bar of 0.40 and 0.38 for predicting no change", "work of separation": "an error in a change of 1.04 J/m², against a bar of 0.45 and 0.54 for predicting no change"}}, "known_limit": "Against measurements of liquid metals on crystals with a gap, this method's works of separation did worse than predicting no change. They are those of ideal, clean faces, and can be many times the measured ones, above all on diamond, SiC and nitrides.", "warnings": ["Only those faces of Ti₅Si₄ that have small cells were tried, so it may have one of lower energy.", "Nothing tests how far the two crystals would react in time, or whether this interface could be grown. Other faces, endings or oxygen contents can give very different values."], "caution": "Some of these results are doubtful; see the notes after them.", "substrate": {"formula": "Cu2MgSiSe4", "space_group": "Pmn2_1", "lattice_lengths_A": [7.916, 6.763, 6.495], "face": "(110)", "cells_in_the_ending": 1, "outer_planes_before_relaxing": "MgSe, CuSe at 0.4 Å, CuSe at 1.3 Å, SiSe at 1.8 Å", "on_the_relaxed_bare_face": "each element's outermost atom lies at a depth of 0.0 Å for Se, 1.0 Å for Cu, 1.0 Å for Mg and 1.7 Å for Si", "hse06_gap_eV": 2.12, "r2scan_rvv10_gap_without_spin_orbit_coupling_eV": 1.35, "spin_orbit_coupling_included": true, "bare_ionisation_energy_eV": 5.66, "bare_electron_affinity_eV": 3.54}, "film": {"formula": "Ti5Si4", "space_group": "P4_12_12", "lattice_lengths_A": [6.679, 6.679, 12.144], "face": "(001)", "cells_in_the_ending": 1, "outer_planes_before_relaxing": "Ti, Ti at 0.4 Å, Si₂ at 0.9 Å, Ti₂ at 1.5 Å", "on_the_relaxed_bare_face": "each element's outermost atom lies at a depth of 0.0 Å for Ti and 0.4 Å for Si", "note": "The lattice lengths are the unstrained crystal's, and the bare levels the strained film's.", "bare_work_function_eV": 3.61}, "fit": "3 cells of Ti₅Si₄(001) on 2 of Cu₂MgSiSe₄(110), with [100] along [001], in 135.2 Å² and 268 atoms; the film is strained by +3.9% and −2.8% in the plane and −0.1% along its normal", "values": {"electron_barrier_eV": 0.95, "hole_barrier_eV": 1.17, "work_of_separation_J_per_m2": 1.36, "shortest_distance_across_A": 2.28, "interface_dipole_eV": -0.88}, "standard_errors": {}, "definitions": {"electron_barrier_eV": "The substrate's conduction edge less the Fermi level.", "hole_barrier_eV": "The Fermi level less the substrate's valence edge.", "work_of_separation_J_per_m2": "The energy to part the interface into two relaxed slabs, with the film still strained.", "shortest_distance_across_A": "The shortest distance between an atom of the substrate and one of the film.", "interface_dipole_eV": "How far joining raises the film's levels against the substrate's, from where a common vacuum level puts them."}, "search": ["the learned potential PET-MAD, with D3's dispersion, relaxed 96 placings of 3 pairs of endings, and has a work of separation of 1.57 J/m² for this one", "Cu₂MgSiSe₄ ends, before relaxing and in one cell of its face, in MgSe, CuSe at 0.4 Å, CuSe at 1.3 Å, SiSe at 1.8 Å", "Ti₅Si₄ ends, before relaxing and in one cell of its face, in Ti, Ti at 0.4 Å, Si₂ at 0.9 Å, Ti₂ at 1.5 Å", "Ti₅Si₄ is chiral, and the search may have laid it in either hand"], "other_endings": ["in the same DFT with Ti₅Si₄ ending in Si, Ti at 0.4 Å, Ti at 0.8 Å, Ti at 1.2 Å (the cut goes through a plane of Si₂, and leaves it partly filled, with Si), which ranks 0.08 J/m² behind: electron barrier 0.85 eV, hole barrier 1.27 eV, dipole −0.37 eV and work of separation 1.45 J/m², with a bare work function of 4.02 eV for Ti₅Si₄ and Si–Cu nearest across (its joined cell's furthest atom, of Mg, moved 3.04 Å; less sure, for a rearranged joined cell and the start of a reaction or of mixing)", "in the same DFT with Ti₅Si₄ ending in Ti, Si₂ at 0.5 Å, Ti₂ at 1.1 Å, Si₂ at 1.8 Å, which ranks 0.31 J/m² behind: electron barrier 0.69 eV, hole barrier 1.43 eV, dipole +0.17 eV and work of separation 1.06 J/m², with a bare work function of 4.40 eV for Ti₅Si₄ and Si–Cu nearest across (its joined cell's furthest atom, of Se, moved 1.83 Å; less sure, for a rearranged joined cell and the start of a reaction or of mixing)"], "bonding": "shortest distance across 2.28 Å (Si–Cu, the film's atom first); contacts within 1.17 times their covalent radii and 0.7 Å of both atoms' shortest: Si–Cu 3.0 per nm² at 2.28–2.44 Å, Si–Si 0.7 per nm² at 2.40 Å, Ti–Se 8.9 per nm² at 2.44–3.05 Å, Ti–Si 2.2 per nm² at 2.57–2.87 Å, Ti–Cu 7.4 per nm² at 2.64–3.02 Å, Si–Mg 2.2 per nm² at 2.67–2.91 Å, Ti–Mg 2.2 per nm² at 3.12–3.34 Å", "structure": {"cell_A": [[6.495, 0.0, 0.0], [0.0, 20.823, 0.0], [0.0, 0.0, 50.4]], "symbols": "Mg Se Cu Se Cu Se Si Se Se Si Se Cu Se Cu Se Mg Mg Se Cu Se Cu Se Si Se Se Si Se Cu Se Cu Se Mg Mg Se Cu Se Cu Se Si Se Se Si Se Cu Se Cu Se Mg Mg Se Cu Se Cu Se Si Se Se Si Se Cu Se Cu Se Mg Mg Se Cu Se Cu Se Si Se Se Si Se Cu Se Cu Se Mg Mg Se Cu Se Cu Se Si Se Se Si Se Cu Se Cu Se Mg Mg Se Cu Se Cu Se Si Se Se Si Se Cu Se Cu Se Mg Mg Se Cu Se Cu Se Si Se Se Si Se Cu Se Cu Se Mg Mg Se Cu Se Cu Se Si Se Se Si Se Cu Se Cu Se Mg Mg Se Cu Se Cu Se Si Se Se Si Se Cu Se Cu Se Mg Ti Si Si Ti Ti Si Si Ti Ti Ti Si Si Ti Ti Si Si Ti Ti Ti Si Si Ti Ti Si Si Ti Ti Ti Si Si Ti Ti Si Si Ti Ti Ti Si Si Ti Ti Si Si Ti Ti Ti Si Si Ti Ti Si Si Ti Ti Ti Si Si Ti Ti Si Si Ti Ti Ti Si Si Ti Ti Si Si Ti Ti Ti Si Si Ti Ti Si Si Ti Ti Ti Si Si Ti Ti Si Si Ti Ti Ti Si Si Ti Ti Si Si Ti Ti Ti Si Si Ti Ti Si Si Ti Ti", "substrate_atoms": 160, "positions_from_the_learned_potential_A": [[6.12, 7.32, 7.72], [3.87, 6.82, 6.69], [3.12, 8.77, 7.75], [0.9, 9.46, 7.27], [6.1, 3.32, 8.65], [3.95, 3.35, 7.85], [3.26, 5.42, 8.39], [0.95, 5.29, 8.45], [4.3, 10.22, 9.17], [0.1, 10.11, 9.28], [0.98, 1.76, 9.69], [3.43, 2.02, 9.72], [4.07, 6.18, 10.45], [6.49, 6.36, 10.39], [0.73, 8.61, 10.93], [3.32, 8.62, 10.94], [0.08, 2.63, 11.92], [3.99, 2.6, 11.96], [3.24, 4.85, 12.33], [0.86, 5.07, 12.33], [6.49, 9.43, 13.07], [4.1, 9.46, 13.28], [3.3, 1.18, 13.62], [1.01, 1.09, 13.72], [4.26, 5.82, 14.27], [0.06, 5.74, 14.37], [0.86, 7.86, 14.72], [3.24, 7.9, 14.93], [4.1, 1.85, 15.67], [6.49, 2.06, 15.67], [0.74, 4.32, 16.03], [3.33, 4.29, 16.08], [0.08, 8.65, 17.06], [3.99, 8.61, 17.1], [3.24, 0.46, 17.47], [0.86, 0.68, 17.47], [6.49, 5.03, 18.21], [4.1, 5.07, 18.42], [3.3, 7.2, 18.76], [1.01, 7.11, 18.86], [4.26, 1.43, 19.42], [0.06, 1.35, 19.52], [0.86, 3.47, 19.86], [3.24, 3.51, 20.07], [4.1, 7.87, 20.81], [6.49, 8.08, 20.81], [0.74, 10.34, 21.18], [3.33, 10.3, 21.22], [0.08, 4.26, 22.2], [3.99, 4.22, 22.24], [3.24, 6.48, 22.61], [0.86, 6.7, 22.61], [6.49, 0.64, 23.35], [4.1, 0.68, 23.56], [3.3, 2.8, 23.91], [1.01, 2.72, 24.0], [4.26, 7.45, 24.56], [0.06, 7.37, 24.66], [0.86, 9.49, 25.0], [3.24, 9.53, 25.21], [4.1, 3.47, 25.95], [6.49, 3.69, 25.95], [0.79, 5.95, 26.33], [3.38, 5.93, 26.43], [0.12, 10.47, 27.24], [4.1, 10.57, 27.03], [2.96, 1.8, 27.33], [0.86, 2.42, 28.05], [0.25, 7.03, 28.39], [4.37, 6.92, 28.69], [3.65, 9.06, 28.62], [1.41, 9.07, 28.91], [4.72, 4.01, 30.31], [0.26, 4.43, 31.33], [1.39, 6.1, 30.33], [3.55, 7.08, 31.25], [4.95, 10.13, 30.13], [1.36, 9.18, 31.27], [5.86, 0.38, 31.0], [1.49, 2.12, 30.53], [6.12, 17.73, 7.72], [3.87, 17.23, 6.69], [3.12, 19.18, 7.75], [0.9, 19.87, 7.27], [6.1, 13.73, 8.65], [3.95, 13.76, 7.85], [3.26, 15.84, 8.39], [0.95, 15.7, 8.45], [4.3, 20.63, 9.17], [0.1, 20.52, 9.28], [0.98, 12.17, 9.69], [3.43, 12.43, 9.72], [4.07, 16.59, 10.45], [6.49, 16.77, 10.39], [0.73, 19.02, 10.93], [3.32, 19.03, 10.94], [0.08, 13.04, 11.92], [3.99, 13.01, 11.96], [3.24, 15.26, 12.33], [0.86, 15.48, 12.33], [6.49, 19.84, 13.07], [4.1, 19.88, 13.28], [3.3, 11.59, 13.62], [1.01, 11.5, 13.72], [4.26, 16.24, 14.27], [0.06, 16.15, 14.37], [0.86, 18.27, 14.72], [3.24, 18.31, 14.93], [4.1, 12.26, 15.67], [6.49, 12.47, 15.67], [0.74, 14.73, 16.03], [3.33, 14.7, 16.08], [0.08, 19.06, 17.06], [3.99, 19.03, 17.1], [3.24, 10.87, 17.47], [0.86, 11.09, 17.47], [6.49, 15.45, 18.21], [4.1, 15.48, 18.42], [3.3, 17.61, 18.76], [1.01, 17.52, 18.86], [4.26, 11.84, 19.42], [0.06, 11.76, 19.52], [0.86, 13.88, 19.86], [3.24, 13.92, 20.07], [4.1, 18.28, 20.81], [6.49, 18.49, 20.81], [0.74, 20.75, 21.18], [3.33, 20.72, 21.22], [0.08, 14.67, 22.2], [3.99, 14.63, 22.24], [3.24, 16.89, 22.61], [0.86, 17.11, 22.61], [6.49, 11.05, 23.35], [4.1, 11.09, 23.56], [3.3, 13.21, 23.91], [1.01, 13.13, 24.0], [4.26, 17.86, 24.56], [0.06, 17.78, 24.66], [0.86, 19.9, 25.0], [3.24, 19.94, 25.21], [4.1, 13.88, 25.95], [6.49, 14.1, 25.95], [0.76, 16.33, 26.32], [3.36, 16.33, 26.41], [0.12, 0.08, 27.36], [4.02, 20.53, 27.48], [3.27, 12.66, 27.85], [0.9, 12.85, 27.72], [6.29, 16.84, 28.48], [3.97, 16.98, 28.93], [3.1, 19.16, 29.11], [0.84, 18.94, 28.89], [4.19, 13.41, 29.92], [6.46, 13.35, 29.72], [0.76, 15.4, 30.43], [3.25, 15.44, 30.76], [2.95, 19.51, 31.44], [0.66, 18.43, 31.32], [1.1, 11.88, 31.13], [3.51, 11.53, 31.87], [3.27, 18.33, 43.6], [5.05, 20.25, 43.71], [1.51, 2.59, 43.3], [0.0, 18.38, 42.87], [3.31, 0.99, 42.8], [1.94, 19.84, 42.16], [4.66, 3.03, 42.09], [0.03, 0.99, 41.8], [4.4, 19.56, 41.29], [2.31, 17.38, 40.85], [0.32, 19.37, 40.53], [4.24, 1.36, 40.39], [2.34, 20.73, 39.79], [5.58, 17.32, 39.75], [0.97, 1.96, 39.23], [3.59, 18.69, 39.03], [5.52, 20.7, 38.67], [1.15, 18.5, 38.27], [3.3, 2.34, 37.89], [1.33, 0.27, 37.5], [5.22, 18.26, 37.31], [0.04, 2.36, 36.8], [3.3, 19.77, 36.76], [4.6, 0.92, 36.1], [2.05, 17.61, 36.06], [0.08, 19.74, 35.65], [2.16, 1.13, 35.23], [4.26, 3.36, 34.83], [6.21, 1.41, 34.43], [2.44, 19.36, 34.47], [4.29, 20.75, 33.48], [1.02, 3.39, 33.59], [5.72, 18.76, 33.21], [2.92, 1.93, 32.91], [1.06, 20.77, 32.83], [5.21, 2.44, 32.14], [3.27, 4.45, 43.6], [5.05, 6.37, 43.71], [1.51, 9.53, 43.3], [0.0, 4.5, 42.87], [3.31, 7.93, 42.8], [1.94, 5.96, 42.16], [4.66, 9.97, 42.09], [0.03, 7.93, 41.8], [4.4, 5.67, 41.29], [2.31, 3.5, 40.85], [0.32, 5.49, 40.53], [4.24, 8.3, 40.39], [2.34, 6.85, 39.79], [5.58, 3.44, 39.75], [0.97, 8.9, 39.23], [3.59, 4.81, 39.03], [5.52, 6.82, 38.67], [1.15, 4.62, 38.27], [3.3, 9.28, 37.89], [1.34, 7.22, 37.52], [5.2, 4.36, 37.33], [0.07, 9.33, 36.84], [3.26, 5.84, 36.72], [4.62, 7.85, 36.22], [1.97, 3.72, 36.0], [0.06, 5.85, 35.73], [2.18, 8.09, 35.26], [4.3, 10.25, 34.83], [6.24, 8.33, 34.52], [2.32, 5.46, 34.36], [4.27, 6.92, 33.84], [1.05, 10.33, 33.63], [5.62, 4.96, 33.39], [2.96, 8.81, 32.91], [0.9, 6.86, 32.77], [5.38, 9.09, 32.29], [3.27, 11.39, 43.6], [5.05, 13.31, 43.71], [1.51, 16.47, 43.3], [0.0, 11.44, 42.87], [3.31, 14.87, 42.8], [1.94, 12.9, 42.16], [4.66, 16.91, 42.09], [0.03, 14.87, 41.8], [4.4, 12.61, 41.29], [2.31, 10.44, 40.85], [0.32, 12.43, 40.53], [4.24, 15.24, 40.39], [2.34, 13.79, 39.79], [5.58, 10.38, 39.75], [0.97, 15.84, 39.23], [3.59, 11.75, 39.03], [5.52, 13.76, 38.67], [1.15, 11.56, 38.27], [3.3, 16.22, 37.89], [1.35, 14.17, 37.5], [5.2, 11.32, 37.32], [0.09, 16.27, 36.81], [3.29, 12.82, 36.73], [4.65, 14.81, 36.15], [2.01, 10.68, 36.01], [0.08, 12.81, 35.69], [2.21, 15.03, 35.22], [4.38, 17.27, 34.85], [6.27, 15.31, 34.44], [2.41, 12.43, 34.39], [4.32, 13.93, 33.67], [1.1, 17.29, 33.75], [5.67, 11.9, 33.4], [3.08, 16.0, 32.96], [1.05, 13.89, 32.8], [5.51, 16.28, 32.17]], "relaxed_positions_A": [[6.12, 7.32, 7.72], [3.87, 6.82, 6.69], [3.12, 8.77, 7.75], [0.9, 9.46, 7.27], [6.1, 3.32, 8.65], [3.95, 3.35, 7.85], [3.26, 5.42, 8.39], [0.95, 5.29, 8.45], [4.3, 10.22, 9.17], [0.1, 10.11, 9.28], [0.98, 1.76, 9.69], [3.43, 2.02, 9.72], [4.07, 6.18, 10.45], [6.49, 6.36, 10.39], [0.73, 8.61, 10.93], [3.32, 8.62, 10.94], [0.08, 2.63, 11.92], [3.99, 2.6, 11.96], [3.24, 4.85, 12.33], [0.86, 5.07, 12.33], [6.49, 9.43, 13.07], [4.1, 9.46, 13.28], [3.3, 1.18, 13.62], [1.01, 1.09, 13.72], [4.26, 5.82, 14.27], [0.06, 5.74, 14.37], [0.86, 7.86, 14.72], [3.24, 7.9, 14.93], [4.1, 1.85, 15.67], [6.49, 2.06, 15.67], [0.74, 4.32, 16.03], [3.33, 4.29, 16.08], [0.08, 8.65, 17.06], [3.99, 8.61, 17.1], [3.24, 0.46, 17.47], [0.86, 0.68, 17.47], [6.49, 5.03, 18.21], [4.1, 5.07, 18.42], [3.3, 7.2, 18.76], [1.01, 7.11, 18.86], [4.26, 1.43, 19.42], [0.06, 1.35, 19.52], [0.86, 3.47, 19.86], [3.24, 3.51, 20.07], [4.1, 7.87, 20.81], [6.49, 8.08, 20.81], [0.74, 10.34, 21.18], [3.33, 10.3, 21.22], [0.08, 4.26, 22.2], [3.99, 4.22, 22.24], [3.24, 6.48, 22.61], [0.86, 6.7, 22.61], [6.49, 0.64, 23.35], [4.1, 0.68, 23.56], [3.3, 2.8, 23.91], [1.01, 2.72, 24.0], [4.26, 7.45, 24.56], [0.06, 7.37, 24.66], [0.86, 9.49, 25.0], [3.24, 9.53, 25.21], [4.1, 3.47, 25.95], [6.49, 3.69, 25.95], [0.79, 5.95, 26.33], [3.39, 5.93, 26.45], [0.12, 10.45, 27.25], [4.11, 10.57, 27.02], [2.97, 1.78, 27.31], [0.87, 2.42, 28.02], [0.26, 7.07, 28.38], [4.39, 6.92, 28.7], [3.68, 9.07, 28.63], [1.43, 9.11, 28.94], [4.78, 4.04, 30.31], [0.3, 4.44, 31.41], [1.35, 6.16, 30.37], [3.49, 7.14, 31.26], [4.97, 10.13, 30.14], [1.35, 9.24, 31.31], [5.82, 0.4, 31.04], [1.45, 2.11, 30.55], [6.12, 17.73, 7.72], [3.87, 17.23, 6.69], [3.12, 19.18, 7.75], [0.9, 19.87, 7.27], [6.1, 13.73, 8.65], [3.95, 13.76, 7.85], [3.26, 15.84, 8.39], [0.95, 15.7, 8.45], [4.3, 20.63, 9.17], [0.1, 20.52, 9.28], [0.98, 12.17, 9.69], [3.43, 12.43, 9.72], [4.07, 16.59, 10.45], [6.49, 16.77, 10.39], [0.73, 19.02, 10.93], [3.32, 19.03, 10.94], [0.08, 13.04, 11.92], [3.99, 13.01, 11.96], [3.24, 15.26, 12.33], [0.86, 15.48, 12.33], [6.49, 19.84, 13.07], [4.1, 19.88, 13.28], [3.3, 11.59, 13.62], [1.01, 11.5, 13.72], [4.26, 16.24, 14.27], [0.06, 16.15, 14.37], [0.86, 18.27, 14.72], [3.24, 18.31, 14.93], [4.1, 12.26, 15.67], [6.49, 12.47, 15.67], [0.74, 14.73, 16.03], [3.33, 14.7, 16.08], [0.08, 19.06, 17.06], [3.99, 19.03, 17.1], [3.24, 10.87, 17.47], [0.86, 11.09, 17.47], [6.49, 15.45, 18.21], [4.1, 15.48, 18.42], [3.3, 17.61, 18.76], [1.01, 17.52, 18.86], [4.26, 11.84, 19.42], [0.06, 11.76, 19.52], [0.86, 13.88, 19.86], [3.24, 13.92, 20.07], [4.1, 18.28, 20.81], [6.49, 18.49, 20.81], [0.74, 20.75, 21.18], [3.33, 20.72, 21.22], [0.08, 14.67, 22.2], [3.99, 14.63, 22.24], [3.24, 16.89, 22.61], [0.86, 17.11, 22.61], [6.49, 11.05, 23.35], [4.1, 11.09, 23.56], [3.3, 13.21, 23.91], [1.01, 13.13, 24.0], [4.26, 17.86, 24.56], [0.06, 17.78, 24.66], [0.86, 19.9, 25.0], [3.24, 19.94, 25.21], [4.1, 13.88, 25.95], [6.49, 14.1, 25.95], [0.75, 16.33, 26.32], [3.36, 16.33, 26.44], [0.12, 0.09, 27.38], [4.01, 20.52, 27.48], [3.25, 12.67, 27.83], [0.89, 12.82, 27.69], [6.31, 16.85, 28.51], [3.97, 16.98, 28.94], [3.1, 19.16, 29.15], [0.83, 18.96, 28.9], [4.17, 13.4, 29.86], [6.44, 13.34, 29.68], [0.75, 15.38, 30.41], [3.24, 15.42, 30.78], [2.91, 19.44, 31.49], [0.63, 18.4, 31.35], [1.06, 11.94, 31.17], [3.52, 11.55, 31.87], [3.28, 18.34, 43.65], [5.07, 20.26, 43.76], [1.53, 2.59, 43.35], [0.02, 18.38, 42.92], [3.33, 0.99, 42.85], [1.95, 19.84, 42.21], [4.67, 3.03, 42.14], [0.05, 0.99, 41.85], [4.41, 19.56, 41.34], [2.33, 17.38, 40.9], [0.34, 19.37, 40.58], [4.26, 1.36, 40.44], [2.36, 20.73, 39.84], [5.6, 17.33, 39.8], [0.99, 1.96, 39.28], [3.6, 18.69, 39.07], [5.54, 20.7, 38.72], [1.17, 18.5, 38.32], [3.31, 2.34, 37.94], [1.34, 0.28, 37.55], [5.24, 18.27, 37.35], [0.05, 2.35, 36.82], [3.3, 19.76, 36.81], [4.6, 0.91, 36.16], [2.05, 17.62, 36.1], [0.07, 19.76, 35.68], [2.16, 1.12, 35.27], [4.28, 3.35, 34.86], [6.19, 1.41, 34.45], [2.42, 19.36, 34.52], [4.29, 20.73, 33.55], [1.02, 3.37, 33.63], [5.71, 18.73, 33.23], [2.89, 1.9, 32.91], [1.06, 20.77, 32.85], [5.19, 2.47, 32.17], [3.28, 4.45, 43.65], [5.07, 6.37, 43.76], [1.53, 9.54, 43.35], [0.02, 4.5, 42.92], [3.33, 7.93, 42.85], [1.95, 5.96, 42.21], [4.67, 9.97, 42.14], [0.05, 7.93, 41.85], [4.41, 5.68, 41.34], [2.33, 3.5, 40.9], [0.34, 5.49, 40.58], [4.26, 8.31, 40.44], [2.36, 6.85, 39.84], [5.6, 3.44, 39.8], [0.99, 8.9, 39.28], [3.6, 4.81, 39.07], [5.54, 6.82, 38.72], [1.17, 4.62, 38.32], [3.31, 9.28, 37.94], [1.36, 7.22, 37.57], [5.21, 4.35, 37.37], [0.07, 9.31, 36.87], [3.27, 5.82, 36.77], [4.62, 7.84, 36.28], [1.98, 3.72, 36.04], [0.06, 5.85, 35.78], [2.18, 8.08, 35.31], [4.3, 10.2, 34.83], [6.22, 8.28, 34.57], [2.31, 5.44, 34.41], [4.24, 6.89, 33.87], [1.0, 10.27, 33.72], [5.61, 4.97, 33.43], [2.93, 8.81, 32.95], [0.91, 6.87, 32.82], [5.38, 9.02, 32.31], [3.28, 11.39, 43.65], [5.07, 13.32, 43.76], [1.53, 16.48, 43.35], [0.02, 11.44, 42.92], [3.33, 14.87, 42.85], [1.95, 12.9, 42.21], [4.67, 16.91, 42.14], [0.05, 14.87, 41.85], [4.41, 12.62, 41.34], [2.33, 10.44, 40.9], [0.34, 12.43, 40.58], [4.26, 15.25, 40.44], [2.36, 13.79, 39.84], [5.6, 10.39, 39.8], [0.99, 15.84, 39.28], [3.6, 11.75, 39.07], [5.54, 13.76, 38.72], [1.17, 11.56, 38.32], [3.31, 16.22, 37.94], [1.37, 14.17, 37.55], [5.23, 11.32, 37.37], [0.1, 16.26, 36.85], [3.3, 12.8, 36.76], [4.65, 14.81, 36.21], [2.02, 10.67, 36.05], [0.08, 12.84, 35.72], [2.21, 15.03, 35.28], [4.38, 17.26, 34.87], [6.24, 15.33, 34.49], [2.38, 12.4, 34.4], [4.32, 13.91, 33.76], [1.13, 17.3, 33.77], [5.66, 11.9, 33.43], [3.06, 15.94, 32.99], [1.05, 13.94, 32.82], [5.49, 16.25, 32.19]], "largest_force_eV_per_A": 0.04}, "notes_on_the_results": {"warnings": ["The joined cell has rearranged, moving an atom of Cu in Cu₂MgSiSe₄ by 2.2 Å, and another search could end elsewhere.", "The crystals have begun to react or mix, and the values include that. These atoms have lost at least half of their shortest bonds to their own crystal, and are bonded to the other: 1 Se of Cu₂MgSiSe₄ (from Cu to Ti), 1 Si of Cu₂MgSiSe₄ (from Se to Si) and 1 Se of Cu₂MgSiSe₄ (from Si to Ti)."]}, "run_times": ["structure search with the learned potential PET-MAD and D3 (268 atoms): 989 s on 16 vCPUs (AMD EPYC).", "r²SCAN+rVV10 potentials and edges of a bulk crystal in our DFT code (16 atoms): 14 s on 16 vCPUs (AMD EPYC).", "HSE06 band edges of a bulk crystal in our DFT code (16 atoms): 12 s on 16 vCPUs (Intel Xeon).", "r²SCAN+rVV10 relaxation of a slab in our DFT code, 3 runs (268 atoms): 1,404 to 2,187 s each on 60 vCPUs (AMD EPYC, Intel Xeon).", "r²SCAN+rVV10 single point of a slab in our DFT code, 3 runs (268 atoms): 585 to 746 s each on 60 vCPUs (Intel Xeon).", "r²SCAN+rVV10 relaxation of a slab in our DFT code, 4 runs (108 to 160 atoms): 292 to 672 s each on 16 vCPUs (Intel Xeon).", "r²SCAN+rVV10 single point of a slab in our DFT code, 4 runs (108 to 160 atoms): 134 to 381 s each on 16 vCPUs (Intel Xeon)."]}